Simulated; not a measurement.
{"material": "Fm-3m YN(100) on P6₃/mmc InGaO₃(10-12)", "family": "junctions of semiconductors and insulators", "design": {"substrate": "InGaO3", "film": "YN", "fit": 1}, "method": "One abrupt interface between two stoichiometric slabs in vacuum, at 0 K, with the film strained to the substrate. Indices are on the axes of each space group's standard setting. Each crystal was relaxed beforehand in r²SCAN+rVV10 in VASP. The learned potential PET-MAD ranked its faces and endings, and with D3 chose the arrangement, and but for magnetic metals and some other magnets set the film's thinning and inner displacements and each slab's far face, which DFT holds as they are. r²SCAN+rVV10 in our DFT code (PAW, 480 eV, dipole correction) relaxed up to 6 Å on each side of the interface, and the same atoms of each slab alone, for up to three pairs of endings. The values are those of the pair with the highest work of separation less the cost of its two cuts, which is the potential's less what the bare slabs gain in DFT. Band edges are those of the unstrained bulk crystals in HSE06, plus any spin–orbit shift from r²SCAN in VASP, lined up by the atoms' potentials in each slab's middle, and followed to the interface along any field there.", "check_against_measurements": {"summary": "The valence offsets were compared with published measurements on 103 pairs, whatever face was measured, and the conduction offsets on 40, many of them derived from measured gaps. They were 0.91 and 0.93 eV off (root mean square). Half of the valence offsets were within 0.38 eV, but 19 missed by over 1 eV, and the worst by 3.9 eV. Sorted afterwards, those with a face that is said to be made neutral by a partly filled plane, or with a warning of a field, did no better than predicting no change, and those with a gap of over 6 eV were about 1.2 eV off. The work and the dipole are unchecked. About a fifth of the library was added after this comparison: most of its magnets, ordered alloys and semimetals, every crystal of over 24 atoms, and those with Pr, Nd or a noble gas.", "properties": {"valence offset": {"bar": "missed, with a mean error in a change of 0.92 eV, against a bar of 0.35 and 1.76 for predicting no change", "least_change_taken_as_resolved": "0.95 eV"}, "conduction offset": {"bar": "missed, with a mean error in a change of 0.70 eV, against a bar of 0.35 and 1.42 for predicting no change", "least_change_taken_as_resolved": "0.95 eV"}}}, "known_limit": "Our DFT code often warns that a k-mesh, which is shifted off Γ, lacks the crystal's symmetry. For 107 bulk crystals with that warning, the HSE06 gaps were within 0.1 eV of VASP's. Its effect on the slabs is untested.", "warnings": ["Nothing tests how far the two crystals would react in time, or whether this interface could be grown. Other faces, endings or oxygen contents can give very different values."], "caution": "Some of these results are doubtful; see the notes after them.", "substrate": {"formula": "InGaO3", "space_group": "P6_3/mmc", "lattice_lengths_A": [3.322, 3.322, 12.027], "face": "(10-12)", "cells_in_the_ending": 1, "outer_planes_before_relaxing": "O₂, GaO at 0.9 Å, In₂ at 1.3 Å, GaO at 1.7 Å (the cut goes through a plane of O₄, and leaves it partly filled, with O₂)", "on_the_relaxed_bare_face": "each element's outermost atom lies at a depth of 0.0 Å for O, 0.9 Å for Ga and 1.0 Å for In", "hse06_gap_eV": 3.3, "r2scan_rvv10_gap_without_spin_orbit_coupling_eV": 2.19, "spin_orbit_coupling_included": true, "bare_ionisation_energy_eV": 9.21, "bare_electron_affinity_eV": 5.92}, "film": {"formula": "YN", "space_group": "Fm-3m", "lattice_lengths_A": [4.887, 4.887, 4.887], "face": "(100)", "cells_in_the_ending": 1, "outer_planes_before_relaxing": "YN, YN at 2.4 Å", "on_the_relaxed_bare_face": "each element's outermost atom lies at a depth of 0.0 Å for Y and 0.1 Å for N", "note": "The lattice lengths are the unstrained crystal's, and the bare levels the strained film's.", "hse06_gap_eV": 1.06, "r2scan_rvv10_gap_without_spin_orbit_coupling_eV": 0.55, "spin_orbit_coupling_included": true, "bare_ionisation_energy_eV": 3.4, "bare_electron_affinity_eV": 2.33}, "fit": "4 cells of YN(100) on 1 of InGaO₃(10-12), with [011] along [1-210], in 44.3 Å² and 150 atoms; the film is strained by −3.5% and −3.9% in the plane and +1.7% along its normal", "values": {"valence_offset_eV": 3.18, "conduction_offset_eV": 0.95, "work_of_separation_J_per_m2": 1.71, "shortest_distance_across_A": 2.19, "interface_dipole_eV": -2.63, "alignment": "staggered (type II), with the lower conduction edge in InGaO₃ and the higher valence edge in YN"}, "standard_errors": {"valence_offset_eV": 0.2, "conduction_offset_eV": 0.2, "interface_dipole_eV": 0.2}, "definitions": {"valence_offset_eV": "The film's valence edge less the substrate's.", "conduction_offset_eV": "The film's conduction edge less the substrate's.", "work_of_separation_J_per_m2": "The energy to part the interface into two relaxed slabs, with the film still strained.", "shortest_distance_across_A": "The shortest distance between an atom of the substrate and one of the film.", "interface_dipole_eV": "How far joining raises the film's levels against the substrate's, from where a common vacuum level puts them.", "standard_errors": "Rough allowances for tied endings, a field in a slab, charge in r²SCAN's bands or a semimetal's gap on the k-mesh. They aren't statistical, and leave out the method's own error."}, "search": ["the learned potential PET-MAD, with D3's dispersion, relaxed 32 placings, and has a work of separation of 1.95 J/m² for this one", "InGaO₃ ends, before relaxing and in one cell of its face, in O₂, GaO at 0.9 Å, In₂ at 1.3 Å, GaO at 1.7 Å (the cut goes through a plane of O₄, and leaves it partly filled, with O₂)", "YN ends, before relaxing and in one cell of its face, in YN, YN at 2.4 Å"], "other_endings": [], "bonding": "shortest distance across 2.19 Å (N–In, the film's atom first); contacts within 1.17 times their covalent radii and 0.7 Å of both atoms' shortest: N–In 2.3 per nm² at 2.19 Å, Y–O 9.0 per nm² at 2.23–2.63 Å", "structure": {"cell_A": [[3.322, 0.0, 0.0], [0.0, 13.332, 0.0], [0.0, 0.0, 56.0]], "symbols": "O O Ga O In In O Ga O O O O Ga O In In O Ga O O O O Ga O In In O Ga O O O O Ga O In In O Ga O O O O Ga O In In O Ga O O O O Ga O In In O Ga O O O O Ga O In In O Ga O O Y N Y N Y N Y N Y N Y N Y N Y N Y N Y N Y N Y N Y N Y N Y N Y N Y N Y N Y N Y N Y N Y N Y N Y N Y N Y N Y N Y N Y N Y N Y N Y N Y N Y N Y N Y N Y N Y N Y N Y N", "substrate_atoms": 70, "positions_from_the_learned_potential_A": [[1.64, 6.36, 6.95], [1.66, 2.35, 7.23], [0.0, 2.12, 7.89], [3.32, 10.96, 7.72], [3.31, 5.93, 7.99], [1.66, 12.19, 8.37], [3.32, 0.28, 8.54], [0.0, 9.48, 8.84], [3.32, 7.76, 9.41], [0.0, 3.12, 9.53], [1.66, 10.02, 9.6], [1.67, 5.36, 9.51], [1.66, 3.62, 10.33], [1.66, 12.45, 10.52], [1.66, 7.05, 10.78], [0.0, 0.51, 10.81], [1.66, 1.82, 11.22], [1.66, 10.68, 11.37], [1.66, 8.87, 12.07], [1.66, 4.42, 12.11], [0.0, 11.05, 12.17], [3.32, 6.61, 12.1], [3.32, 4.83, 12.98], [0.0, 0.34, 13.0], [0.0, 8.37, 13.41], [1.66, 1.7, 13.41], [3.32, 3.06, 13.82], [0.0, 11.91, 13.84], [0.0, 10.14, 14.69], [0.0, 5.65, 14.71], [1.66, 12.32, 14.71], [1.66, 7.83, 14.73], [1.66, 6.07, 15.57], [1.66, 1.58, 15.59], [1.66, 9.61, 16.0], [0.0, 2.94, 16.0], [1.66, 4.3, 16.42], [1.66, 13.15, 16.44], [1.66, 11.38, 17.28], [1.66, 6.9, 17.3], [0.0, 0.23, 17.3], [3.32, 9.07, 17.32], [3.32, 7.31, 18.17], [0.0, 2.82, 18.19], [0.0, 10.85, 18.6], [1.66, 4.18, 18.6], [3.32, 5.55, 19.01], [0.0, 1.06, 19.03], [3.3, 12.65, 19.84], [0.08, 8.14, 19.88], [1.65, 1.41, 20.01], [1.66, 10.36, 19.94], [1.76, 8.61, 20.68], [1.65, 4.06, 20.85], [1.64, 12.23, 21.14], [0.03, 5.45, 21.15], [1.7, 6.79, 21.53], [1.6, 2.24, 21.7], [1.57, 0.47, 22.76], [2.04, 9.2, 22.5], [3.25, 2.67, 22.5], [3.29, 11.52, 22.31], [0.46, 9.99, 23.33], [0.05, 5.56, 23.48], [3.18, 12.96, 23.98], [2.0, 7.18, 23.6], [0.4, 8.33, 24.4], [3.17, 3.78, 23.99], [1.5, 3.44, 24.72], [1.32, 11.27, 24.44], [2.99, 10.05, 49.05], [1.33, 8.39, 48.99], [1.33, 11.72, 46.61], [2.99, 10.05, 46.62], [2.99, 10.05, 44.12], [1.33, 11.72, 44.12], [1.33, 8.39, 41.63], [2.99, 10.05, 41.63], [2.99, 10.05, 39.15], [1.33, 8.39, 39.15], [1.33, 11.72, 36.66], [2.99, 10.05, 36.66], [2.99, 10.05, 34.18], [1.33, 11.72, 34.18], [1.33, 11.72, 31.69], [2.99, 10.05, 31.69], [2.98, 10.05, 29.19], [1.31, 8.39, 29.25], [1.34, 11.65, 26.6], [2.97, 10.06, 26.94], [2.99, 6.72, 49.05], [1.33, 5.05, 48.99], [1.33, 8.39, 46.61], [2.99, 6.72, 46.62], [2.99, 6.72, 44.12], [1.33, 8.39, 44.12], [1.33, 5.05, 41.63], [2.99, 6.72, 41.63], [2.99, 6.72, 39.15], [1.33, 5.05, 39.15], [1.33, 8.39, 36.66], [2.99, 6.72, 36.66], [2.99, 6.72, 34.18], [1.33, 8.39, 34.18], [1.33, 8.39, 31.69], [2.99, 6.72, 31.69], [2.98, 6.73, 29.18], [1.33, 5.05, 29.23], [1.27, 8.41, 26.64], [2.93, 6.69, 26.83], [2.99, 3.39, 49.05], [1.33, 1.72, 48.99], [1.33, 5.05, 46.61], [2.99, 3.39, 46.62], [2.99, 3.39, 44.12], [1.33, 5.05, 44.12], [1.33, 1.72, 41.63], [2.99, 3.39, 41.63], [2.99, 3.39, 39.15], [1.33, 1.72, 39.15], [1.33, 5.05, 36.66], [2.99, 3.39, 36.66], [2.99, 3.39, 34.18], [1.33, 5.05, 34.18], [1.33, 5.05, 31.69], [2.99, 3.39, 31.69], [3.0, 3.38, 29.19], [1.34, 1.67, 29.16], [1.34, 5.03, 26.73], [3.04, 3.39, 26.95], [2.99, 0.05, 49.05], [1.33, 11.72, 48.99], [1.33, 1.72, 46.61], [2.99, 0.06, 46.62], [2.99, 0.06, 44.12], [1.33, 1.72, 44.12], [1.33, 11.72, 41.63], [2.99, 0.06, 41.63], [2.99, 0.06, 39.15], [1.33, 11.72, 39.15], [1.33, 1.72, 36.66], [2.99, 0.06, 36.66], [2.99, 0.06, 34.18], [1.33, 1.72, 34.18], [1.33, 1.72, 31.69], [2.99, 0.06, 31.69], [3.0, 0.05, 29.24], [1.33, 11.78, 29.2], [1.38, 1.83, 26.54], [3.03, 0.12, 26.16]], "relaxed_positions_A": [[1.64, 6.36, 6.95], [1.66, 2.35, 7.23], [0.0, 2.12, 7.89], [3.32, 10.96, 7.72], [3.31, 5.93, 7.99], [1.66, 12.19, 8.37], [3.32, 0.28, 8.54], [0.0, 9.48, 8.84], [3.32, 7.76, 9.41], [0.0, 3.12, 9.53], [1.66, 10.02, 9.6], [1.67, 5.36, 9.51], [1.66, 3.62, 10.33], [1.66, 12.45, 10.52], [1.66, 7.05, 10.78], [0.0, 0.51, 10.81], [1.66, 1.82, 11.22], [1.66, 10.68, 11.37], [1.66, 8.87, 12.07], [1.66, 4.42, 12.11], [0.0, 11.05, 12.17], [3.32, 6.61, 12.1], [3.32, 4.83, 12.98], [0.0, 0.34, 13.0], [0.0, 8.37, 13.41], [1.66, 1.7, 13.41], [3.32, 3.06, 13.82], [0.0, 11.91, 13.84], [0.0, 10.14, 14.69], [0.0, 5.65, 14.71], [1.66, 12.32, 14.71], [1.66, 7.83, 14.73], [1.66, 6.07, 15.57], [1.66, 1.58, 15.59], [1.66, 9.61, 16.0], [0.0, 2.94, 16.0], [1.66, 4.3, 16.42], [1.66, 13.15, 16.44], [1.66, 11.38, 17.28], [1.66, 6.9, 17.3], [0.0, 0.23, 17.3], [3.32, 9.07, 17.32], [3.32, 7.31, 18.17], [0.0, 2.82, 18.19], [0.0, 10.85, 18.6], [1.66, 4.18, 18.6], [3.32, 5.55, 19.01], [0.0, 1.06, 19.03], [3.31, 12.65, 19.82], [0.08, 8.15, 19.86], [1.65, 1.42, 19.98], [1.66, 10.34, 19.91], [1.76, 8.59, 20.7], [1.65, 4.04, 20.81], [1.64, 12.21, 21.14], [0.03, 5.42, 21.18], [1.7, 6.78, 21.53], [1.6, 2.21, 21.71], [1.57, 0.46, 22.7], [2.03, 9.19, 22.48], [3.25, 2.68, 22.46], [3.3, 11.5, 22.28], [0.47, 9.99, 23.33], [0.06, 5.53, 23.46], [3.16, 12.94, 23.98], [2.01, 7.16, 23.63], [0.4, 8.33, 24.37], [3.16, 3.74, 24.01], [1.5, 3.39, 24.69], [1.35, 11.28, 24.4], [2.98, 10.05, 49.04], [1.32, 8.38, 48.98], [1.32, 11.72, 46.6], [2.98, 10.05, 46.61], [2.98, 10.05, 44.11], [1.32, 11.72, 44.11], [1.32, 8.39, 41.62], [2.98, 10.05, 41.62], [2.98, 10.05, 39.14], [1.32, 8.39, 39.14], [1.32, 11.72, 36.65], [2.98, 10.05, 36.65], [2.98, 10.05, 34.17], [1.32, 11.72, 34.17], [1.32, 11.72, 31.68], [2.98, 10.05, 31.68], [2.97, 10.05, 29.18], [1.3, 8.39, 29.21], [1.33, 11.64, 26.61], [2.96, 10.07, 26.9], [2.98, 6.72, 49.04], [1.32, 5.05, 48.98], [1.32, 8.39, 46.6], [2.98, 6.72, 46.61], [2.98, 6.72, 44.11], [1.32, 8.39, 44.11], [1.32, 5.05, 41.62], [2.98, 6.72, 41.62], [2.98, 6.72, 39.14], [1.32, 5.05, 39.14], [1.32, 8.39, 36.65], [2.98, 6.72, 36.65], [2.98, 6.72, 34.17], [1.32, 8.39, 34.17], [1.32, 8.39, 31.68], [2.98, 6.72, 31.68], [2.97, 6.73, 29.18], [1.32, 5.05, 29.19], [1.26, 8.41, 26.65], [2.92, 6.7, 26.77], [2.98, 3.39, 49.04], [1.32, 1.72, 48.98], [1.32, 5.05, 46.6], [2.98, 3.39, 46.61], [2.98, 3.39, 44.11], [1.32, 5.05, 44.11], [1.32, 1.72, 41.62], [2.98, 3.39, 41.62], [2.98, 3.39, 39.14], [1.32, 1.72, 39.14], [1.32, 5.05, 36.65], [2.98, 3.39, 36.65], [2.98, 3.39, 34.17], [1.32, 5.05, 34.17], [1.32, 5.05, 31.68], [2.98, 3.39, 31.68], [2.99, 3.38, 29.18], [1.33, 1.67, 29.11], [1.33, 5.04, 26.73], [3.03, 3.39, 26.91], [2.98, 0.05, 49.04], [1.32, 11.72, 48.98], [1.32, 1.72, 46.6], [2.98, 0.05, 46.61], [2.98, 0.05, 44.11], [1.32, 1.72, 44.11], [1.32, 11.72, 41.62], [2.98, 0.05, 41.62], [2.98, 0.05, 39.14], [1.32, 11.72, 39.14], [1.32, 1.72, 36.65], [2.98, 0.05, 36.65], [2.98, 0.05, 34.17], [1.32, 1.72, 34.17], [1.32, 1.72, 31.68], [2.98, 0.05, 31.68], [2.99, 0.05, 29.25], [1.32, 11.77, 29.17], [1.37, 1.82, 26.56], [3.02, 0.11, 26.11]], "largest_force_eV_per_A": 0.019}, "notes_on_the_results": {"warnings": ["Alone, the slab of InGaO₃ has states deep in its gap, as a face that isn't fully reconstructed does. Its bare levels, the dipole and the work may therefore be far from a real surface's, and so may the line-up where the crystals hardly bond.", "In the slab of YN, the elements' potentials have shifted from the bulk's by amounts that differ by 0.33 eV, and their mean places its edges.", "In r²SCAN's narrower gaps the two crystals' bands overlap, so charge that passes between them may make the offsets too small.", "The joined cell has rearranged, moving an atom of O in InGaO₃ by 1.7 Å, and another search could end elsewhere."]}, "run_times": ["structure search with the learned potential PET-MAD and D3 (150 atoms): 270 s on 16 vCPUs (Intel Xeon).", "r²SCAN+rVV10 potentials and edges of a bulk crystal in our DFT code, 2 runs (2 to 10 atoms): 4 to 6 s each on 16 vCPUs (AMD EPYC).", "HSE06 band edges of a bulk crystal in our DFT code, 2 runs (2 to 10 atoms): 5 to 8 s each on 16 vCPUs (AMD EPYC).", "r²SCAN+rVV10 relaxation of a slab in our DFT code, 3 runs (70 to 150 atoms): 99 to 568 s each on 16 vCPUs (AMD EPYC).", "r²SCAN+rVV10 single point of a slab in our DFT code, 3 runs (70 to 150 atoms): 40 to 179 s each on 16 vCPUs (AMD EPYC, Intel Xeon)."]}